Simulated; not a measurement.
{"property": "the binding of an adsorbed atom to a step, and its effect on the step's energy", "crystal": "fcc Rh", "terrace": "(111)", "step": "the A step (close-packed, with a square microfacet)", "guest": "O", "series": ["Adsorbed atoms at the A step (close-packed, with a square microfacet) on Rh(111), by the guest", "O adsorbed at steps, by the surface and its step"], "method": "Plane-wave PAW DFT in VASP 6.6.1, in r²SCAN+rVV10, PBEsol and RPBE, with the datasets O and Rh (made for PBE), a cutoff of 400 eV and 0.3 eV of first-order Methfessel–Paxton smearing, from which the energies are extrapolated to none. In rVV10, b is 11.95. PBEsol relaxed the atoms, keeping their symmetry, until no force passed 0.020 eV/Å, with rough real-space projectors and 8 k-points in the whole zone. Each method's energy is a single point on that structure, stretched to the method's own bulk lattice, on 21 k-points in PBEsol and as dense a mesh in the others. The runs have no spin. There is no spin–orbit, zero-point or thermal term. No reconstruction was tried, though some real faces and edges have one. The slab is a (557) vicinal face of 84 atoms, about 5 layers thick with its lowest 42 atoms held, whose terraces are 13.1 Å wide. It has one guest in each 8.0 Å along the steps. All sites share that cell and k-mesh, and the single points have a dipole correction. RPBE's lattice gives it another mesh, of 16 points, so part of its difference from PBEsol may come from that.", "definitions": "The guest was relaxed from 4 hollow, bridge and top sites in the terrace's middle, and from 7 at the step: the hollows beside its edge or its foot, which is the lower terrace's first bare row, and the edge's bridges and tops. Of those starts, 2 were stopped after at most 15 steps, while still moving and over 0.5 eV above the lowest at the same place. Starts that ended alike are listed once, and one that slid to a repeat of a terrace's site nearer to a step is left out, though it can lie lower. Up to three sites at each place, within 0.15 eV of its lowest, then had each method's single point. No vibrations were calculated, so some sites may be saddles. Sites under the surface, at kinks or in place of a host's atom weren't tried, and may lie lower. The binding is the lowest energy in the terrace's middle less the lowest at the step, so a positive one means that the guest gathers at steps. The ratio of occupancies is the Boltzmann factor of that alone, for dilute guests in equilibrium. The change in the step's energy is for moving one guest from the terraces to each 8.0 Å of step. Distances are PBEsol's, with the edge and the terrace's plane taken at the unrelaxed sites, and neighbours' coordinates are along the step, across it towards the lower terrace, and up from the terrace. A change in the work function is from the clean slab's, is converged only to about 0.04 eV, and is left out where a run's density hadn't settled enough for that.", "known_errors": "This method missed our check against 30 observations of whether a guest gathers at steps, which asked it to beat always guessing steps. The sign of r²SCAN+rVV10's binding was right in 27 of the 29 that it was run on, and PBEsol's and RPBE's in 28 of 30, exactly as many as by that guess. Every wrong sign was that of a binding within about 0.06 eV of zero, and r²SCAN+rVV10's for Fe in Pt compared unlike magnetic states. The test is weak: only two of the observed guests stay on terraces, several were seen as rows and not as single atoms, and it doesn't test the binding's size. Those counts are for our usual k-mesh. On a denser one, r²SCAN+rVV10's binding of S on Cu(100) goes from just under zero to 0.02 eV, which makes that sign wrong too. The cell's size is the largest numerical error that we found. In PBEsol tests of guests on Cu, Mo and Ru, terraces about 1.5 times as wide moved the binding by 0.01 to 0.12 eV, which is 5 to 40% of those over 0.1 eV. From five to seven layers, that of Cu in Mo ranged from 0.30 to 0.35 eV. From five to eight, that of In in Cu fell from 0.13 to 0.09 eV, though on a denser k-mesh only from 0.11 to 0.10. Denser meshes moved four guests' bindings by at most 0.02 eV (17%), but that of S on a thinner slab of Cu(100) from 0.03 to 0.06 eV. For 40 guests on Cu and Ag that we chose for their sensitivity to the mesh, one 1.4 times as dense each way as our usual one moved the bindings by a median of 0.03 eV and by at most 0.05 eV, and those over 0.1 eV by 4 to 30%. On Al, a mesh 1.7 times as dense each way as our usual one moved them by up to 0.05 eV, which took that of Ag from 0.25 to 0.20 eV (20%). Relaxing in each method moved those of In and O on Cu, which have no spin, by under 0.01 eV (5%). In r²SCAN+rVV10 it lowered that of Mo in Cu, whose moment differs between methods, by 0.03 eV (19%). Randomly moved starts found no lower site in four cases.", "binding_to_the_step_eV": {"r²SCAN+rVV10": 0.15, "PBEsol": 0.19, "RPBE": 0.27}, "agreement": "The methods agree on its sign, and their range is 56% of their mean.", "lowest_at_the_step": {"r²SCAN+rVV10": "site 4, or site 5, within 0.05 eV", "PBEsol": "site 4, or site 5, within 0.05 eV", "RPBE": "site 4"}, "check_of_the_k_mesh": "On the relaxations' mesh, which is about 1.5 times as coarse each way, PBEsol's binding changes by +28 meV (14%), and its energies relative to the terrace by up to 28 meV. The values' own mesh usually errs by much less.", "log10_of_the_ratio_of_the_best_step_site's_occupancy_to_the_best_terrace_site's": {"25 °C": {"r²SCAN+rVV10": 2.6, "PBEsol": 3.3, "RPBE": 4.5}, "200 °C": {"r²SCAN+rVV10": 1.6, "PBEsol": 2.0, "RPBE": 2.8}, "400 °C": {"r²SCAN+rVV10": 1.1, "PBEsol": 1.4, "RPBE": 2.0}}, "change_in_the_step's_energy_at_this_coverage_meV_per_ang": {"r²SCAN+rVV10": -19, "PBEsol": -24, "RPBE": -33}, "clean_step_energy_from_thicker_slabs_meV_per_ang": {"r²SCAN+rVV10": 211, "PBEsol": 212, "RPBE": 164}, "sites": [{"site": 1, "place": "on the terrace, in an fcc hollow", "nearest_atoms": "3 Rh of the terrace at 1.98 Å", "above_the_terrace's_plane_ang": 1.23, "energy_relative_to_the_lowest_on_the_terrace_eV": {"r²SCAN+rVV10": 0.0, "PBEsol": 0.0, "RPBE": 0.0}, "neighbours_from_the_guest_ang": ["Rh -1.37 -0.78 -1.20", "Rh 1.37 -0.78 -1.20", "Rh 0.00 1.57 -1.21"]}, {"site": 2, "place": "on the terrace, in an hcp hollow", "nearest_atoms": "3 Rh of the terrace at 1.97 Å", "above_the_terrace's_plane_ang": 1.19, "energy_relative_to_the_lowest_on_the_terrace_eV": {"r²SCAN+rVV10": 0.1, "PBEsol": 0.08, "RPBE": 0.09}}, {"site": 3, "place": "on the terrace", "nearest_atoms": "1 Rh of the terrace at 1.74 Å", "above_the_terrace's_plane_ang": 1.81, "energy_above_this_place's_lowest_in_the_relaxations_eV": {"PBEsol": 1.6}}, {"site": 4, "place": "at the step", "nearest_atoms": "2 Rh of the edge at 1.86 Å", "beyond_the_edge_ang": 0.58, "above_the_edge_ang": 1.07, "energy_relative_to_the_lowest_on_the_terrace_eV": {"r²SCAN+rVV10": -0.15, "PBEsol": -0.19, "RPBE": -0.27}, "neighbours_from_the_guest_ang": ["Rh -1.38 -0.62 -1.09", "Rh 1.38 -0.62 -1.09", "Rh 0.00 -2.97 -1.15"]}, {"site": 5, "place": "at the step, in an hcp hollow", "nearest_atoms": "2 Rh of the edge at 1.95 Å and 1 Rh of the terrace at 2.03 Å", "beyond_the_edge_ang": -0.66, "above_the_edge_ang": 1.14, "energy_relative_to_the_lowest_on_the_terrace_eV": {"r²SCAN+rVV10": -0.11, "PBEsol": -0.15, "RPBE": -0.12}}, {"site": 6, "place": "at the step, in an fcc hollow", "nearest_atoms": "2 Rh of the terrace at 1.99 Å and 1 Rh of the edge at 2.00 Å", "beyond_the_edge_ang": -1.57, "above_the_edge_ang": 1.25, "energy_above_this_place's_lowest_in_the_relaxations_eV": {"PBEsol": 0.3}}, {"site": 7, "place": "at the step, in an hcp hollow", "nearest_atoms": "2 Rh of the terrace at 1.97 Å and 1 Rh of the foot at 1.99 Å", "beyond_the_edge_ang": 3.18, "above_the_edge_ang": -0.93, "energy_above_this_place's_lowest_in_the_relaxations_eV": {"PBEsol": 0.5}}, {"site": 8, "place": "at the step, in an fcc hollow", "nearest_atoms": "1 Rh of the terrace at 1.97 Å and 2 Rh of the foot at 2.00 Å", "beyond_the_edge_ang": 2.4, "above_the_edge_ang": -0.89, "energy_above_this_place's_lowest_in_the_relaxations_eV": {"PBEsol": 0.58}}], "clean_slab_in_PBEsol": {"work_function_eV": 5.13, "atom_of_the_terrace": {"neighbours_within_3.2_ang": 9, "filled_d_states'_centre_relative_to_the_Fermi_level_eV": -2.52}, "atom_of_the_foot": {"neighbours_within_3.2_ang": 10, "filled_d_states'_centre_relative_to_the_Fermi_level_eV": -2.66}, "atom_of_the_edge": {"neighbours_within_3.2_ang": 7, "filled_d_states'_centre_relative_to_the_Fermi_level_eV": -2.29}}, "bulk_lattices_ang": {"r²SCAN+rVV10": {"a": 3.795}, "PBEsol": {"a": 3.774}, "RPBE": {"a": 3.848}}, "doubts": ["This metal is nearly magnetic, and spin wasn't tried, so r²SCAN+rVV10's values may not be of its lowest state."], "run_times": ["r²SCAN+rVV10 fit of a bulk lattice, in VASP (1 atoms): 94 s on 16 vCPUs (AMD EPYC).", "PBEsol fit of a bulk lattice, in VASP (1 atoms): 28 s on 16 vCPUs (Intel Xeon).", "RPBE fit of a bulk lattice, in VASP (1 atoms): 28 s on 16 vCPUs (AMD EPYC).", "PBEsol relaxation of a slab, in VASP (28 atoms): 559 s on 16 vCPUs (Intel Xeon).", "PBEsol relaxation of a slab, in VASP, 9 runs (85 atoms): 826 to 2,867 s each on 32 vCPUs (AMD EPYC, Intel Xeon).", "PBEsol relaxation of a slab, in VASP, which ended unfinished, 3 runs (85 atoms): 1,430 to 1,890 s each on 32 vCPUs (AMD EPYC).", "PBEsol single point of a slab, in VASP, 6 runs (84 to 85 atoms): 739 to 1,449 s each on 32 vCPUs (AMD EPYC, Intel Xeon).", "r²SCAN+rVV10 single point of a slab, in VASP, 4 runs (85 atoms): 1,183 to 2,918 s each on 32 vCPUs (AMD EPYC).", "RPBE single point of a slab, in VASP, 4 runs (85 atoms): 980 to 1,836 s each on 32 vCPUs (AMD EPYC)."]}